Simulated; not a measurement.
{"reaction": "Zr(N(CH3)2)4 + SiH3OH → Zr(N(CH3)2)3(OSiH3) + HN(CH3)2", "site": "SiH3OH stands for a lone silanol, in its smallest model. The surface is silica.", "what": "Exchange. It breaks Zr–N and H–O, and makes Zr–O and H–N.", "about": "In area-selective deposition, unwanted growth often starts at a few sites or flaws of the surface that should stay bare. This is one first reaction at such a site, of a precursor, a fragment of one, an inhibitor, a co-reactant or a by-product. The second reactant is a small molecule that stands for one site of a surface, and its other groups only cap the bonds that would go on into the solid. It's free in the gas, so it lacks the solid's stiffness, crowding and neighbouring sites, and a cap that bends round and binds can set a value or a trend. Each molecule is taken as a monomer, though some dimerise, as many of Al's do. The entropies and rates are those of two free molecules, so they don't give a chance of sticking to a surface. The reaction was listed by rule, so the same pair may react faster in another way, and its molecules may never have been made. A complex may be held by a cap, and needn't be the lowest. Formulas show which atoms were joined at the start, and no multiple bonds.", "method": {"program": "PySCF 2.15.1, in Gaussian basis sets with density fitting. Elements beyond Kr have scalar-relativistic core potentials, and lighter ones no relativity.", "search": "The learned potential OrbMol-v2 searched each molecule's shapes, conformers and spins. It sought the path from random guesses with the bonds half made, and by drawing the free molecules together, and followed each saddle down on both sides. Isomers of one complex are taken to interconvert freely.", "structures": "The lowest few forms of each molecule and the lowest path's saddles were relaxed in ωB97X-D3(BJ), in def2-TZVP with def2-SVP on C and H. So were that path's intermediates, and the reactants' complex and the deepest one where the potential binds them by over 34 kJ/mol, in one whole spin. That functional also gave the harmonic vibrations (by finite differences), the dipoles, the Mayer bond orders and the Hirshfeld charges, whose free atoms are spherical, spin-restricted Hartree–Fock ones.", "energies": "Single points on those structures in def2-TZVPD, with no counterpoise correction. ωB97M-V is the main method, and each molecule has the spin that is lowest in it. Open shells are unrestricted, and so is a singlet saddle, pair's complex or molecule with a partly filled d shell, where ωB97X-D3(BJ) finds that lower. Those states were tested for stability only in that functional, from which the others start. The d⁰ molecules of Cr, Ru and Os were tested too, unless a doubt says otherwise, but are taken as open shells only where all four functionals prefer that by 8 kJ/mol or more, since exact exchange favours it. Other singlet molecules are restricted and untested. r²SCAN has no exact exchange, and usually puts barriers too low. Spin–orbit coupling is left out, but for the levels of free O, OH and halogen atoms, which are from separate first-order PBE0 runs in our DFT code.", "thermal_terms": "Ideal gases at 1 bar, of rigid rotors with unscaled harmonic vibrations, each in one conformer. The entropy of modes under about 100 cm⁻¹ is damped by Grimme's formula. All the methods share these terms.", "rates": "Transition-state theory from the free reactants over each saddle, with Eckart's tunnelling. That is in series with their meeting, as hard spheres 5 Å across, and with the products' parting, by detailed balance with such a meeting (or for a single product, with its falling apart at kT/h). They're forward rates, in the limit of high pressure, with any complex in a steady state. An error of 10 kJ/mol changes one eightfold at 300 °C. The shared entropies' error can be tenfold too, and isn't in the spread."}, "known_errors": ["Against measurements on small molecules, ωB97M-V missed three of our five marks. Its reaction enthalpies are off by 7 kJ/mol on average (8%) in 27 cases with no transition metal, which passed, and by 20 (24%) in 14 with one, which missed. Its 16 rates of abstraction are off threefold on average, which passed. Its 12 other rates are off twentyfold, and their changes between like cases by 106%, which missed. The worst are its only two of transition metals: Ti(NMe2)4 with NH3 is ten million times too slow, for no known reason, and Fe(CO)4 with H2, which changes spin, 20,000 times too fast. Its 20 activation energies are off by 7 kJ/mol (42%), which missed. In that order CCSD(T), which lacks that Ti case, is off by 6%, 16%, elevenfold, eightfold and 21%. Four more cases have no calculated rate. Nearly all the rates are of silanes and germanes, and none is of Mo, W, Ru, Rh or Ir, nor of an exchange between centres, a silylation, an addition to an oxo or a transfer of O.", "In 47 random cases with a rate, most of them small, a separate search from other random starts gave one over ten times higher in 1 (2%), by 300,000 times, and over ten times lower in 2.", "DFT refines only the potential's lowest saddle for a stage, unless that fails. ", "No site's model was checked against a measurement on a surface. So a small difference between two sites may be chance."], "molecules": {"Zr(N(CH3)2)4": {"spin": "singlet", "reacting_bonds": ["Zr–N 2.05 Å, order 0.90"], "charges_e": ["Zr +0.67"], "dipole_D": 0.02, "symmetry_number": 2}, "SiH3OH": {"spin": "singlet", "reacting_bonds": ["H–O 0.96 Å, order 0.94"], "dipole_D": 1.35, "symmetry_number": 1}, "Zr(N(CH3)2)3(OSiH3)": {"spin": "singlet", "reacting_bonds": ["Zr–O 1.99 Å, order 0.76"], "charges_e": ["Zr +0.72"], "dipole_D": 1.87, "symmetry_number": 3}, "HN(CH3)2": {"spin": "singlet", "reacting_bonds": ["H–N 1.01 Å, order 0.98"], "dipole_D": 1.07, "symmetry_number": 1}}, "reaction_enthalpy_at_298_K_kJ_mol": {"ωB97M-V": -97.3, "PW6B95-D3(BJ)": -97.3, "PBE0-D3(BJ)": -92.9, "r²SCAN-D4": -96.8, "range": "4.4 kJ/mol, 5% of their mean size", "signs": "agree"}, "of_which_zero_point_kJ_mol": 6.8, "reaction_entropy_at_298_K_J_mol_K": 12.2, "ωB97M-V_reaction_free_energy_at_1_bar_kJ_mol": {"100 °C": -101.6, "200 °C": -102.4, "300 °C": -103.0, "400 °C": -103.4}, "paths": [{"whole_spin": "singlet", "tries": 200, "path": "The lowest that one search found. A lower one may exist.", "another_search": "Those tries were in two searches, of which the other gave a path that DFT didn't confirm whole.", "stages": [{"no_saddle_in_DFT": "On the potential the free reactants can fall together into the products' complex with no barrier. ωB97X-D3(BJ) single points at 20 places on that approach, from +8 to -167 kJ/mol over those molecules in their lowest spins, rise by 4 kJ/mol, so there may be a barrier of up to about that, but a search from their top found no saddle of this reaction."}], "lowest_complexes_found": [{"what": "the products' complex", "enthalpy_over_the_free_reactants_at_298_K_kJ_mol": {"ωB97M-V": -160.9, "PW6B95-D3(BJ)": -155.2, "PBE0-D3(BJ)": -151.0, "r²SCAN-D4": -151.9, "range": "9.9 kJ/mol, 6% of their mean size", "signs": "agree"}, "entropy_at_298_K_J_mol_K": -182.8, "parting": ["Zr–N 2.51 Å, order 0.27", "H–O 2.91 Å, order 0.00"], "forming": ["Zr–O 2.02 Å, order 0.79", "H–N 1.02 Å, order 0.94"], "charge_on_the_first_reactants_atoms_e": 0.22}, {"what": "the reactants' complex", "enthalpy_over_the_free_reactants_at_298_K_kJ_mol": {"ωB97M-V": -69.6, "PW6B95-D3(BJ)": -69.9, "PBE0-D3(BJ)": -65.5, "r²SCAN-D4": -63.6, "range": "6.3 kJ/mol, 9% of their mean size", "signs": "agree"}, "entropy_at_298_K_J_mol_K": -207.6, "parting": ["Zr–N 2.24 Å, order 0.50", "H–O 0.96 Å, order 0.93"], "forming": ["Zr–O 2.29 Å, order 0.32", "H–N 3.32 Å, order 0.00"], "other_bonds_between_the_two": ["N–Si 1.98 Å, order 0.60"], "charge_on_the_first_reactants_atoms_e": 0.13}]}], "rates": {"no_saddle": "The methods enter only by the reaction's free energy, so their agreement says nothing of the rate's error.", "°C": [100, 200, 300, 400], "log10_rate_constant_cm3_per_molecule_and_s": {"hard spheres": [-9.5, -9.4, -9.4, -9.3]}, "ωB97M-V_log10_chance_per_collision": [0.0, 0.0, 0.0, 0.0], "ωB97M-V_limited_at_300_°C_by": "the reactants' meeting, so this is only a ceiling, and the need to line up can make the real rate far lower"}, "doubts": ["Some of these results are doubtful; see the notes after them."], "notes_on_the_results": {"doubts": ["A stage of the singlet path has no saddle in DFT, and its rate takes that stage to be no bottleneck."]}, "run_times": ["search over shapes, conformers and spins, with the learned potential OrbMol-v2, 2 runs (33 to 37 atoms): 130 to 177 s each on 16 vCPUs (AMD EPYC).", "ωB97X-D3(BJ) relaxations and vibrations, and single points in four functionals, in PySCF, 2 runs (33 to 37 atoms): 4,401 to 5,723 s each on 16 vCPUs (AMD EPYC).", "search over shapes, conformers and spins, with the learned potential OrbMol-v2, 2 runs (6 to 10 atoms): 14 to 25 s each on 4 vCPUs (AMD EPYC).", "ωB97X-D3(BJ) relaxations and vibrations, and single points in four functionals, in PySCF, 2 runs (6 to 10 atoms): 55 to 95 s each on 4 vCPUs (AMD EPYC).", "search for a reaction's path, with the learned potential OrbMol-v2 (43 atoms): 2,631 s on 16 vCPUs (AMD EPYC).", "ωB97X-D3(BJ) saddle search and vibrations, and single points in four functionals, in PySCF (43 atoms): 36,943 s on 32 vCPUs (AMD EPYC).", "ωB97X-D3(BJ) relaxation of a complex, its vibrations, and single points in four functionals, in PySCF, 4 runs (43 atoms): 6,867 to 10,128 s each on 32 vCPUs (AMD EPYC).", "search for a reaction's path, with the learned potential OrbMol-v2 (43 atoms): 832 s on 32 vCPUs (Intel Xeon).", "ωB97X-D3(BJ) single points along a path, and a saddle search from its top, in PySCF (43 atoms): 34,960 s on 32 vCPUs (AMD EPYC)."]}